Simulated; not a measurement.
{"property": "nucleation of a metal on a surface: a small cluster, flat against heaped", "metal": "Cu", "atoms": 6, "substrate": "Mo(110)", "series": ["Cu clusters on Mo(110), by the number of atoms", "Clusters of 6 atoms on Mo(110), by the metal", "Clusters of 6 Cu atoms, by the substrate"], "slab": "The slab was cut from the bulk crystal, and its lowest 48 atoms are held. Its cell has 96 atoms.", "method": "Plane-wave PAW DFT, with a dipole correction, a 3×3 k-mesh and 0.15 eV of Gaussian smearing, from which the energies are extrapolated to none. r²SCAN+rVV10 (cutoff 450 eV) chose the structures. RPBE (420 eV) and PBEsol (420 eV) relaxed those again wherever they give a value, with no wider search. Each of these has its own lattice constant. In the DFT code each final energy had a search for lower electronic states with collinear spins, which doesn't try every magnetic order. There is no spin–orbit, zero-point or thermal term, and no vibrations were calculated. The free atom is in each method's lowest state, which needn't be the real atom's.", "search": "The learned potentials PET-MAD-S v1.6.0 and PET-OMat-S v1.0.0 (with D3) relaxed 200 random, grown and altered starts, and any that split or came within 4.3 Å of its periodic image was dropped. r²SCAN+rVV10 at 450 eV on a 2×2 k-mesh shifted off Γ began to relax 21 of their low structures, and went on with 7, of which 3 had the full settings. A potential also chose some of the relaxations' steps, but every structure here ends on DFT's own forces (at most 0.06 eV/Å, or 0.08 in the other relaxed methods).", "definitions": "A cluster is heaped if an atom sits on top of others, or stands over 1.2 Å above one and clearly further from the slab, so an upright one counts. Any other is called flat, and can be tilted, puckered or even three-dimensional. Either may be a saddle. One under which a bond of the slab has parted counts apart, as reacted. Reactions, alloying and defects weren't searched for. But for their difference, the energies are of the lower of flat and heaped, and a positive binding is a gain.", "known_errors": "This method missed our own marks against measurements. In r²SCAN+rVV10, dimers' binding on metals had a median error of 47% (0.09 eV; always guessing the measured median gives 34%), too strong in 6 of 14, with the right sign in 10 of 11 changes over 0.1 eV. Lone atoms' binding, nearly all on metals, had a median error of 26% (0.53 eV; always guessing the measured median gives 15%), too strong in 21 of 26, with the right sign in 48 of 62 changes over 0.1 eV. Whether the flat cluster of six is the lower gave the observed wetting in 50 of 59 pairs, and wrongly said 'wets' in 9 and 'does not wet' in 0, while guessing that metals alone are wetted gets 50. No nitride, silica or passivated face was among these. A search of twice the effort from another seed, on 25 random pairs of this sort, ended over 0.1 eV lower for 8 of 129 structures and as much higher for 1 (by at most 1.2 eV, or 11% of that one's binding against free atoms). It found 6 forms that the first hadn't, and missed 3. With a denser mesh (and a metal one layer thicker) or a wider sheet, the binding per atom of 12 clusters of four against free atoms moved by at most 0.09 eV (2%). Heaped less flat moved by at most 0.11 eV (10% of its mean size), but for one case whose new search missed the lowest heap, by 2.0 eV.", "energies_eV": {"heaped less flat, for the whole cluster (positive if flat is lower)": {"r²SCAN+rVV10": 1.05, "RPBE": 0.86, "PBEsol": 1.03}, "binding per atom, against lone adatoms": {"r²SCAN+rVV10": 0.33, "RPBE": 0.2, "PBEsol": 0.32}, "binding of the last atom, against a lone adatom": {"r²SCAN+rVV10": 0.48, "RPBE": 0.29, "PBEsol": 0.46}, "energy per atom over the bulk metal": {"r²SCAN+rVV10": 0.05, "RPBE": -0.11, "PBEsol": 0.02}, "binding per atom, against free atoms": {"r²SCAN+rVV10": 4.08, "RPBE": 3.15, "PBEsol": 4.06}, "binding against two clusters, of 4 and 2 atoms": {"r²SCAN+rVV10": 0.62, "RPBE": 0.41, "PBEsol": 0.59}, "binding against two clusters, of 3 and 3 atoms": {"r²SCAN+rVV10": 0.75, "RPBE": 0.47, "PBEsol": 0.71}}, "agreement_on_the_sign": {"heaped less flat, for the whole cluster (positive if flat is lower)": "all 3 methods agree", "binding per atom, against lone adatoms": "all 3 methods agree"}, "structures_in_r²SCAN+rVV10": {"surface_cell_ang": [[10.89, -7.7], [7.26, 10.27]], "flat": {"shape": "planar", "raised_atoms": 0, "distances_between_neighbours_ang": [2.52, 2.52, 2.53, 2.53, 2.53, 2.54, 2.54, 2.91, 2.91], "each_atom's_nearest_in_the_slab_ang": ["Mo 2.52, Mo 2.52, Mo 2.74", "Mo 2.44, Mo 2.65", "Mo 2.49, Mo 2.61", "Mo 2.49, Mo 2.61", "Mo 2.52, Mo 2.52, Mo 2.74", "Mo 2.44, Mo 2.65"], "heights_over_the_clean_slab's_highest_atom_but_H_ang": [1.91, 1.98, 1.98, 1.98, 1.91, 1.98], "largest_move_of_a_slab_atom_but_H_ang": 0.1, "bader_charge_e": -1.36, "atoms'_Hirshfeld_moments_muB": [0.0, 0.0, 0.0, 0.0, 0.0, 0.0], "moment_of_the_cell_muB": 0.0, "work_function_eV": 4.53, "binding_within_the_cluster_lifted_off_and_frozen_eV": 10.06, "binding_of_that_frozen_cluster_to_the_slab_eV": 14.44, "distance_to_its_periodic_image_ang": 7.3, "atoms_from_its_middle_ang": ["Cu 2.06 -2.43 -0.05", "Cu -0.47 -2.37 0.02", "Cu -1.27 0.04 0.03", "Cu 1.27 -0.04 0.03", "Cu -2.06 2.43 -0.05", "Cu 0.47 2.37 0.02"], "nearest_slab_atoms_ang": ["Mo -0.45 1.30 -1.96", "Mo 0.45 -1.30 -1.96", "Mo 3.22 -1.20 -1.92", "Mo -3.22 1.21 -1.92", "Mo 1.33 -3.93 -1.94", "Mo -1.33 3.93 -1.94", "Mo -2.31 -1.35 -1.92", "Mo 2.31 1.35 -1.92", "Mo 1.39 3.90 -1.94", "Mo -1.39 -3.90 -1.94", "Mo 4.05 -3.82 -1.90", "Mo -4.05 3.82 -1.90"]}, "heaped": {"shape": "three-dimensional", "raised_atoms": 1, "distances_between_neighbours_ang": [2.32, 2.34, 2.47, 2.48, 2.5, 2.5, 2.54, 2.55, 2.56, 2.88], "each_atom's_nearest_in_the_slab_ang": ["Mo 2.45, Mo 2.63, Mo 2.76", "Mo 2.54, Mo 2.66, Mo 2.77", "Mo 3.60", "Mo 2.51, Mo 2.53", "Mo 2.57, Mo 2.57, Mo 2.80", "Mo 2.49, Mo 2.60, Mo 2.84"], "heights_over_the_clean_slab's_highest_atom_but_H_ang": [1.96, 2.04, 3.6, 1.95, 2.0, 1.97], "largest_move_of_a_slab_atom_but_H_ang": 0.11, "bader_charge_e": -1.13, "atoms'_Hirshfeld_moments_muB": [0.0, 0.0, 0.0, 0.0, 0.0, 0.0], "moment_of_the_cell_muB": 0.0, "work_function_eV": 4.47, "binding_within_the_cluster_lifted_off_and_frozen_eV": 11.07, "binding_of_that_frozen_cluster_to_the_slab_eV": 12.39, "distance_to_its_periodic_image_ang": 8.2, "atoms_from_its_middle_ang": ["Cu 0.06 2.99 -0.29", "Cu -1.53 0.59 -0.21", "Cu -0.02 -0.60 1.35", "Cu -1.03 -1.92 -0.30", "Cu 1.51 -1.75 -0.26", "Cu 1.00 0.70 -0.28"], "nearest_slab_atoms_ang": ["Mo -1.02 2.00 -2.26", "Mo 1.79 2.05 -2.23", "Mo -1.94 -3.22 -2.25", "Mo -0.08 -0.61 -2.25", "Mo 0.78 -3.24 -2.21", "Mo 2.68 -0.53 -2.20", "Mo 0.83 4.59 -2.24", "Mo -2.83 -0.64 -2.19", "Mo 3.48 -3.11 -2.18", "Mo -1.88 4.54 -2.21", "Mo -3.67 1.94 -2.19"]}}, "lone_adatom": {"binding_against_the_free_atom_eV": {"r²SCAN+rVV10": 3.75, "RPBE": 2.95, "PBEsol": 3.74}, "in_r²SCAN+rVV10": {"each_atom's_nearest_in_the_slab_ang": ["Mo 2.50, Mo 2.50"], "heights_over_the_clean_slab's_highest_atom_but_H_ang": [1.89], "largest_move_of_a_slab_atom_but_H_ang": 0.05, "bader_charge_e": -0.27, "atoms'_Hirshfeld_moments_muB": [0.0], "moment_of_the_cell_muB": 0.0, "work_function_eV": 4.65}}, "free_atom's_unpaired_electrons": {"r²SCAN+rVV10": 1.0, "RPBE": 1.0, "PBEsol": 1.0}, "bulk_metal_cohesive_energy_eV": {"r²SCAN+rVV10": 4.14, "RPBE": 3.04, "PBEsol": 4.08}, "clean_slab_in_r²SCAN+rVV10": {"work_function_eV": 4.75}, "other_runs": "Those of the lone adatom, the clean slab and the other references are in this pair's record of two atoms, and each smaller cluster's in its own.", "run_times": ["search for a cluster's structures on the learned potential PET-MAD-S v1.6.0 (102 atoms): 425 s on 8 vCPUs (AMD EPYC).", "search for a cluster's structures on the learned potential PET-OMat-S v1.0.0 (102 atoms): 280 s on 8 vCPUs (AMD EPYC).", "r²SCAN+rVV10 points of a first look at a cluster (first steps chosen on PET-MAD-S v1.6.0, corrected to them), in the DFT code, 11 runs (102 atoms): 195 to 531 s each on 8 vCPUs (AMD EPYC, Intel Xeon).", "r²SCAN+rVV10 points of a first look at a cluster (first steps chosen on PET-OMat-S v1.0.0, corrected to them), in the DFT code, 10 runs (102 atoms): 174 to 369 s each on 8 vCPUs (AMD EPYC, Intel Xeon).", "r²SCAN+rVV10 points that relax a cluster (first steps chosen on PET-MAD-S v1.6.0, corrected to them), in the DFT code, 6 runs (102 atoms): 127 to 273 s each on 8 vCPUs (AMD EPYC, Intel Xeon).", "r²SCAN+rVV10 points that relax a cluster, with the search for lower states (first steps chosen on PET-MAD-S v1.6.0, corrected to them), in the DFT code, 2 runs (102 atoms): 600 to 637 s each on 32 vCPUs (AMD EPYC).", "r²SCAN+rVV10 points that relax a cluster, with the search for lower states (first steps chosen on PET-OMat-S v1.0.0, corrected to them), in the DFT code (102 atoms): 793 s on 32 vCPUs (AMD EPYC).", "RPBE points that relax a cluster, with the search for lower states (first steps chosen on PET-MAD-S v1.6.0, corrected to them), in the DFT code, 2 runs (102 atoms): 194 to 215 s each on 32 vCPUs (AMD EPYC).", "PBEsol points that relax a cluster, with the search for lower states (first steps chosen on PET-MAD-S v1.6.0, corrected to them), in the DFT code, 2 runs (102 atoms): 215 to 348 s each on 32 vCPUs (AMD EPYC).", "r²SCAN+rVV10 single points of a cluster lifted off its slab, with the search for lower states, in the DFT code, 2 runs (6 atoms): 143 to 190 s each on 8 vCPUs (Intel Xeon)."]}